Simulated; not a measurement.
{"formula": "TlPTeO5", "space_group": "P-1", "property": "effective masses", "method": {"name": "r²SCAN without spin–orbit coupling or phonons, as the bare bands' conductivity masses, averaged over each edge's carriers at 300 K", "program": "The DFT code and BoltzTraP2 26.3.1", "known_error": "We have no test on bands as narrow as its holes', whose masses depend strongly on the functional, and whose real carriers often hop as small polarons, while in our tests the electrons' masses of 12 semiconductors were 8% off HSE06's."}, "notes": ["A carrier's mass is the harmonic mean over directions.", "The distance to the next band is the least at one k-point, among the states within 0.1 eV of the edge.", "Spin–orbit coupling on its heavy atoms can change the masses markedly.", "Coordinates of k are in the reciprocal axes of the conventional cell.", "The remaining notes are on the crystal's structure and ground state.", "The gap in r²SCAN is typically 20 to 30% too narrow, by our tests."], "caution": "Some of these results are doubtful; see the notes after them.", "values": {"electron_mass_mₑ": 1.0, "electron_masses_by_direction_mₑ": {"at 16° from the normal to the bc plane": 0.72, "at 17° from c": 1.1, "at 27° from [011]": 1.7}, "electron_density_of_states_mass_mₑ": 1.7, "effective_density_of_conduction_states_at_300_K_per_cm3": 5.6e+19, "conduction_bottom_at": "near k = (0.29, −0.3, 0.56)", "distance_to_the_next_conduction_band_eV": 0.3, "hole_mass_mₑ": 3.3, "hole_masses_by_direction_mₑ": {"at 21° from c": 1.9, "at 26° from a": 3.9, "at 18° from the normal to the ac plane": 8.1}, "hole_density_of_states_mass_mₑ": 5.2, "effective_density_of_valence_states_at_300_K_per_cm3": 3e+20, "valence_top_at": "near k = (0.11, 0.31, −0.47)", "distance_to_the_next_valence_band_eV": 0.26}, "structure": {"cell": {"a": 6.541, "b": 6.898, "c": 7.413, "alpha": 115.97, "beta": 101.5, "gamma": 106.4}, "sites": [["Tl", "2i", 0.1489, 0.3199, 0.332], ["P", "2i", 0.1453, 0.3304, 0.8179], ["Te", "2i", 0.433, 0.8506, 0.245], ["O", "2i", 0.0912, 0.8155, 0.1949], ["O", "2i", 0.1424, 0.4873, 0.7274], ["O", "2i", 0.2366, 0.1434, 0.7039], ["O", "2i", 0.3037, 0.4838, 0.0655], ["O", "2i", 0.4343, 0.8003, 0.4775]], "relaxed_in": "r²SCAN", "starting_structure": "a guess, made by putting other elements into another crystal's structure, and relaxing or resizing it with learned potentials"}, "ground_state": {"method": "r²SCAN", "program": "dft", "energy_above_hull_meV_per_atom": 0, "magnetic_order": "none"}, "notes_on_the_results": {"notes": ["HSE06 puts the valence top at zone-boundary point k = (0, 0.5, −0.5), so the holes' masses may differ from these."]}, "run_times": {"this_property": ["r²SCAN single point with band energies, 5 runs (16 atoms, 36 k-points): from 8 s (bands at 263 k-points) to 29 s (bands at 279 k-points) on 16 vCPUs, summing to 82 s.", "r²SCAN single point with band energies (16 atoms, 36 k-points, bands at 2 k-points): 16 s on 4 vCPUs (Intel Xeon).", "BoltzTraP2, band interpolation and Boltzmann transport (16 atoms, 5 bands, 608 irreducible k-points): 8 s on 4 vCPUs (AMD EPYC).", "Together these used 23 vCPU-minutes."]}}